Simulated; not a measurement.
{"reaction": "MoOCl3 + (CH3)3CNH2 → MoO((CH3)3CNH)Cl2 + HCl", "what": "Protolysis in the gas: the (CH3)3CNH of (CH3)3CNH2 takes the place of Cl on Mo, and that leaves with its H.", "about": "One reaction of two uncharged molecules in the gas. The first is a precursor for atomic layer or chemical vapour deposition, a fragment of one or the product of its earlier exchanges, and the other a co-reactant, etchant, by-product or radical that it may meet. Such reactions run where doses overlap, and are only analogues of those on a surface. The reaction was listed by rule, so the same pair may react faster in another way, and its molecules may never have been made. Each is taken as a monomer, though some, such as BH3 and many of Al's, dimerise. Formulas show which atoms are joined, and no multiple bonds.", "method": {"program": "PySCF 2.15.1, in Gaussian basis sets with density fitting. Elements beyond Kr have scalar-relativistic core potentials, and lighter ones no relativity.", "search": "The learned potential OrbMol-v2 searched each molecule's shapes, conformers and spins. It sought the path from random guesses with the bonds half made, and by drawing the free molecules together, and followed each saddle down on both sides. Isomers of one complex are taken to interconvert freely.", "structures": "The lowest few forms of each molecule and the lowest path's saddles were relaxed in ωB97X-D3(BJ), in def2-TZVP with def2-SVP on C and H. So were that path's intermediates, and the reactants' complex and the deepest one where the potential binds them by over 34 kJ/mol, in one whole spin. That functional also gave the harmonic vibrations (by finite differences), the dipoles, the Mayer bond orders and the Hirshfeld charges, whose free atoms are spherical, spin-restricted Hartree–Fock ones.", "energies": "Single points on those structures in def2-TZVPD, with no counterpoise correction. ωB97M-V is the main method, and each molecule has the spin that is lowest in it. Open shells are unrestricted, and so is a singlet saddle, pair's complex or molecule with a partly filled d shell, where ωB97X-D3(BJ) finds that lower. Those states were tested for stability only in that functional, from which the others start. The d⁰ molecules of Cr, Ru and Os were tested too, unless a doubt says otherwise, but are taken as open shells only where all four functionals prefer that by 8 kJ/mol or more, since exact exchange favours it. Other singlet molecules are restricted and untested. r²SCAN has no exact exchange, and usually puts barriers too low. Spin–orbit coupling is left out, but for the levels of free O, OH and halogen atoms, which are from separate first-order PBE0 runs in our DFT code.", "thermal_terms": "Ideal gases at 1 bar, of rigid rotors with unscaled harmonic vibrations, each in one conformer. The entropy of modes under about 100 cm⁻¹ is damped by Grimme's formula. All the methods share these terms.", "rates": "Transition-state theory from the free reactants over each saddle, with Eckart's tunnelling. That is in series with their meeting, as hard spheres 5 Å across, and with the products' parting, by detailed balance with such a meeting (or for a single product, with its falling apart at kT/h). They're forward rates, in the limit of high pressure, with any complex in a steady state. An error of 10 kJ/mol changes one eightfold at 300 °C. The shared entropies' error can be tenfold too, and isn't in the spread."}, "known_errors": ["Against measurements on small molecules, ωB97M-V missed three of our five marks. Its reaction enthalpies are off by 7 kJ/mol on average (8%) in 27 cases with no transition metal, which passed, and by 20 (24%) in 14 with one, which missed. Its 16 rates of abstraction are off threefold on average, which passed. Its 12 other rates are off twentyfold, and their changes between like cases by 106%, which missed. The worst are its only two of transition metals: Ti(NMe2)4 with NH3 is ten million times too slow, for no known reason, and Fe(CO)4 with H2, which changes spin, 20,000 times too fast. Its 20 activation energies are off by 7 kJ/mol (42%), which missed. In that order CCSD(T), which lacks that Ti case, is off by 6%, 16%, elevenfold, eightfold and 21%. Four more cases have no calculated rate. Nearly all the rates are of silanes and germanes, and none is of Mo, W, Ru, Rh or Ir, nor of an exchange between centres, a silylation, an addition to an oxo or a transfer of O.", "In 47 random cases with a rate, most of them small, a separate search from other random starts gave one over ten times higher in 1 (2%), by 300,000 times, and over ten times lower in 2.", "DFT refines only the potential's lowest saddle for a stage, unless that fails. "], "molecules": {"MoOCl3": {"spin": "doublet", "reacting_bonds": ["Mo–Cl 2.24 Å, order 1.09"], "charges_e": ["Mo +0.76"], "dipole_D": 0.93, "symmetry_number": 1}, "(CH3)3CNH2": {"spin": "singlet", "reacting_bonds": ["H–N 1.02 Å, order 0.99"], "dipole_D": 1.29, "symmetry_number": 1}, "MoO((CH3)3CNH)Cl2": {"spin": "doublet", "reacting_bonds": ["Mo–N 1.89 Å, order 1.16"], "charges_e": ["Mo +0.74"], "dipole_D": 5.68, "symmetry_number": 1}, "HCl": {"spin": "singlet", "reacting_bonds": ["H–Cl 1.28 Å, order 0.99"], "dipole_D": 1.26, "symmetry_number": 1}}, "reaction_enthalpy_at_298_K_kJ_mol": {"ωB97M-V": 0.5, "PW6B95-D3(BJ)": 3.3, "PBE0-D3(BJ)": 1.6, "r²SCAN-D4": 6.6, "range": "6.1 kJ/mol, of values near zero", "signs": "too near zero to tell"}, "of_which_zero_point_kJ_mol": -11.0, "reaction_entropy_at_298_K_J_mol_K": -36.9, "ωB97M-V_reaction_free_energy_at_1_bar_kJ_mol": {"100 °C": 14.6, "200 °C": 18.6, "300 °C": 22.5, "400 °C": 26.3}, "paths": [{"whole_spin": "doublet", "tries": 160, "path": "The lowest found. A lower one may exist.", "stages": [{"imaginary_mode_cm-1": "300i", "enthalpy_over_the_free_reactants_at_298_K_kJ_mol": {"ωB97M-V": 17.3, "PW6B95-D3(BJ)": 18.9, "PBE0-D3(BJ)": 10.7, "r²SCAN-D4": 13.1, "range": "8.2 kJ/mol, 55% of their mean size", "signs": "agree"}, "of_which_zero_point_kJ_mol": -8.0, "entropy_at_298_K_J_mol_K": -193.9, "parting": ["Mo–Cl 2.82 Å, order 0.38", "H–N 1.70 Å, order 0.11"], "forming": ["Mo–N 1.98 Å, order 0.87", "H–Cl 1.36 Å, order 0.79"], "charge_on_the_first_reactants_atoms_e": -0.08, "spin_on_them": 0.94, "structure_Å": "Mo 0.00 0.00 0.00; Cl -0.07 2.81 -0.09; Cl 0.69 0.17 -2.16; Cl 0.45 -2.22 0.19; O -1.62 0.00 0.27; C 2.55 -0.84 2.80; H 2.01 -0.59 3.72; H 3.59 -1.10 3.07; H 2.08 -1.73 2.34; C 2.54 0.34 1.82; C 3.16 1.58 2.48; H 4.20 1.37 2.78; H 2.60 1.87 3.39; H 3.17 2.43 1.79; C 3.29 0.01 0.53; H 2.88 -0.90 0.05; H 3.22 0.84 -0.18; H 4.35 -0.18 0.75; N 1.14 0.69 1.47; H 0.80 2.18 0.74; H 0.61 0.94 2.31"}], "lowest_complexes_found": [{"what": "the reactants' complex", "enthalpy_over_the_free_reactants_at_298_K_kJ_mol": {"ωB97M-V": -149.7, "PW6B95-D3(BJ)": -143.4, "PBE0-D3(BJ)": -147.7, "r²SCAN-D4": -139.5, "range": "10.2 kJ/mol, 7% of their mean size", "signs": "agree"}, "entropy_at_298_K_J_mol_K": -199.4, "parting": ["Mo–Cl 2.32 Å, order 0.94", "H–N 1.02 Å, order 0.94"], "forming": ["Mo–N 2.23 Å, order 0.48", "H–Cl 2.52 Å, order 0.03"], "charge_on_the_first_reactants_atoms_e": -0.28, "spin_on_them": 0.98}]}], "rates": {"°C": [100, 200, 300, 400], "log10_rate_constant_cm3_per_molecule_and_s": {"ωB97M-V": [-19.0, -18.3, -17.9, -17.5], "PW6B95-D3(BJ)": [-19.2, -18.5, -18.0, -17.6], "PBE0-D3(BJ)": [-18.1, -17.6, -17.3, -17.0], "r²SCAN-D4": [-18.4, -17.9, -17.5, -17.2], "range": [1.1, 0.9, 0.7, 0.6]}, "ωB97M-V_log10_chance_per_collision": [-9.5, -8.9, -8.4, -8.1], "ωB97M-V_limited_at_300_°C_by": "a saddle", "ωB97M-V_tunnelling_factor_at_the_highest_saddle": [1.1, 1.0, 1.0, 1.0]}, "doubts": ["Some of these results are doubtful; see the notes after them."], "notes_on_the_results": {"doubts": ["At 100 °C and 1 bar a complex's free energy in ωB97M-V is 75 kJ/mol under both the free reactants' and the products'. So once collisions have cooled it the pair can be held there, and the products may come far more slowly than this rate, which counts only free reactants."]}, "run_times": ["search over shapes, conformers and spins, with the learned potential OrbMol-v2, 4 runs (2 to 19 atoms): 10 to 83 s each on 4 vCPUs (AMD EPYC).", "ωB97X-D3(BJ) relaxations and vibrations, and single points in four functionals, in PySCF (5 atoms): 859 s on 16 vCPUs (AMD EPYC).", "ωB97X-D3(BJ) relaxations and vibrations, and single points in four functionals, in PySCF, 2 runs (2 to 16 atoms): 8 to 340 s each on 4 vCPUs (AMD EPYC).", "ωB97X-D3(BJ) relaxations and vibrations, and single points in four functionals, in PySCF (19 atoms): 4,066 s on 8 vCPUs (AMD EPYC).", "search for a reaction's path, with the learned potential OrbMol-v2, 2 runs (21 atoms): 751 to 866 s each on 16 vCPUs (AMD EPYC).", "ωB97X-D3(BJ) saddle search and vibrations, and single points in four functionals, in PySCF (21 atoms): 1,799 s on 16 vCPUs (AMD EPYC).", "ωB97X-D3(BJ) relaxation of a complex, its vibrations, and single points in four functionals, in PySCF (21 atoms): 3,049 s on 16 vCPUs (AMD EPYC)."]}